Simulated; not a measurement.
{"formula": "Sc2GeTe", "space_group": "P6_3/mmc", "property": "orbital make-up of the electronic states", "method": {"name": "r²SCAN, with Löwdin's projections of the states", "program": "our DFT code", "known_error": "In our tests on 61 crystals, our DFT code and VASP agreed within 0.05 eV on a centre and 1 point on a share nine times in ten, but another choice of orbitals often changes a share by 10 to 60% of itself, and typically moves a centre by 0.1 eV, or by 0.3 for an early metal's d and 0.7 for a metal's p."}, "notes": ["Our DFT code projects the states on free atoms' orbitals, made orthogonal by Löwdin's method, and our own script averages over energy, so counts and shares are approximate.", "A shell's centre is the mean energy of the middle 80% of its filled states, over all its element's atoms, and its marks are the means around their 10% and 90% points. Its count includes its share of the bonds, so a formally empty shell has one too.", "Energies are from the Fermi level, and states are counted down to −17 eV. A shell may have gaps between its marks, so its centre is a mean and needn't be a level. Weight in a distant band can pull a mark far out, and the centre too.", "Densities of states are of both spins, and are converged to about 5%, except beside narrow peaks and in dips. Those at the Fermi level are averaged over about 0.1 eV, so beside a steep edge they take in its tail.", "The rest of the states lies in shells that aren't named, such as most elements' outer s, or in no orbital, as between the atoms. Most metals' empty p shells aren't projected on, so their neighbours' counts and shares take in part of that weight.", "The d shell of Sc is wide enough to take in part of the neighbours' states, so its weight in the filled states and at the Fermi level can be too high.", "These states are calculated without spin–orbit coupling, which would split Te 5p."], "caution": "The crystal's structure or ground state is in some doubt; see the notes after the results.", "values": {"filled_shells": {"Sc 3d": {"electrons_per_atom": 1.8, "centre_eV": -2.07, "lower_mark_eV": -6.3, "upper_mark_eV": -0.7}, "Ge 4s": {"electrons_per_atom": 1.5, "centre_eV": -8.14, "lower_mark_eV": -8.7, "upper_mark_eV": -6.8}, "Ge 4p": {"electrons_per_atom": 3.5, "centre_eV": -1.69, "lower_mark_eV": -3.6, "upper_mark_eV": -0.8}, "Te 5s": {"electrons_per_atom": 1.7, "centre_eV": -11.82, "lower_mark_eV": -12.3, "upper_mark_eV": -10.7}, "Te 5p": {"electrons_per_atom": 4.6, "centre_eV": -3.44, "lower_mark_eV": -4.8, "upper_mark_eV": -1.9}}, "states_at_the_fermi_level_per_eV_per_atom": 0.15, "mean_states_per_eV_per_atom_in_ranges_from_the_fermi_level": {"−1.5 to 0 eV": 0.63, "−0.3 to 0 eV": 0.13, "0 to 0.3 eV": 0.19, "0 to 1.5 eV": 0.43}, "shares_at_the_fermi_level_percent": {"Sc 3d": 70, "Ge 4p": 15, "Te 5p": 10, "the rest": 4}, "states_at_the_fermi_level_per_eV_per_atom_of_its_element": {"Sc 3d": 0.21, "Ge 4s": 0.0, "Ge 4p": 0.089, "Te 5s": 0.0, "Te 5p": 0.061}}, "structure": {"cell": {"a": 4.018, "c": 13.396}, "sites": [["Sc", "4f", "1/3", "2/3", 0.6078], ["Ge", "2a", 0, 0, 0], ["Te", "2c", "1/3", "2/3", 0.25]], "relaxed_in": "r²SCAN", "starting_structure": "a guess, made by putting other elements into another crystal's structure, and relaxing or resizing it with learned potentials"}, "ground_state": {"method": "r²SCAN", "program": "our DFT code", "energy_above_hull_meV_per_atom": 0, "magnetic_order": "none"}, "notes_on_the_results": {"notes": ["Within 1.5 eV of the Fermi level the density of states, per eV and atom and averaged over about 0.1 eV, is highest (1.27) at −1.30 eV. It stays above half of that from −1.53 to −0.73 eV. Within 1.5 eV of the Fermi level it is lowest (0.12) at −0.20 eV.", "The remaining notes are on the crystal's structure and ground state.", "Learned potentials relaxed some other structures of this formula and put them higher, and DFT didn't calculate them, so one may still be lower."]}, "run_times": {"this_property": ["Our DFT code, r²SCAN single point with density of states (8 atoms, 300 k-points, 1,805-point k-mesh for the density of states): 27 s on 4 vCPUs (AMD EPYC)."]}}